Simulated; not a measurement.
{"formula": "La2NiGe", "space_group": "Pnma", "property": "plasma frequency and Fermi velocity", "method": {"name": "r²SCAN", "program": "The DFT code and BoltzTraP2 26.3.1", "known_error": "In our tests on 28 metals, its plasma frequencies missed the measured ones by 13% in the median and were mostly too high, most of all in the magnets Fe and FeSn, at 1.7 and 2.6 times the measured."}, "notes": ["BoltzTraP2 interpolated the bands from 1616 irreducible k-points. The sums over the Fermi surface are at 300 K, without spin–orbit coupling. The plasma frequency is Drude's, unscreened. All electrons are taken to have one mean free path λ, which isn't calculated. Correlations that make electrons heavier are left out."], "values": {"plasma_frequency_eV": 1.6, "rms_fermi_velocity_1e5_m_per_s": 2.09, "resistivity_times_mean_free_path_1e-16_ohm_m2": 43.2, "lowest_plasma_frequency_eV": 1.43, "highest_plasma_frequency_eV": 1.75, "resistivity_times_mean_free_path_along_best_axis_1e-16_ohm_m2": 38.3, "resistivity_times_mean_free_path_along_worst_axis_1e-16_ohm_m2": 52.3}, "structure": {"cell": {"a": 8.099, "b": 4.447, "c": 11.254}, "sites": [["La", "4c", 0.0454, 0.25, 0.2027], ["La", "4c", 0.2951, 0.25, 0.9575], ["Ni", "4c", 0.4213, 0.25, 0.5264], ["Ge", "4c", 0.172, 0.25, 0.6622]], "relaxed_in": "r²SCAN", "starting_structure": "a guess, made by putting other elements into another crystal's structure, and relaxing or resizing it with learned potentials"}, "ground_state": {"method": "r²SCAN", "program": "dft", "energy_above_hull_meV_per_atom": 1, "magnetic_order": "none"}, "notes_on_the_results": {"notes": ["The plasma frequency is 1.75 eV along b, 1.61 along a and 1.43 along c, with a root mean square of 1.60. On their own k-mesh, these sums have 0.57 states per eV and atom at the Fermi level.", "The resistivity times λ is 38.3 × 10⁻¹⁶ Ω m² along b, 41.2 along a and 52.3 along c, with a harmonic mean of 43.2."]}, "run_times": {"this_property": ["r²SCAN single point with band energies, 10 runs (16 atoms, 120 k-points): from 14 s (bands at 45 k-points) to 77 s (bands at 808 k-points) on 16 vCPUs (AMD EPYC), summing to 8.5 min.", "BoltzTraP2, band interpolation and Boltzmann transport, 5 runs (16 atoms, 10 bands): from 3 s (45 irreducible k-points) to 16 s (1,616 irreducible k-points) on 4 vCPUs (AMD EPYC), summing to 30 s.", "Together these used 2.3 vCPU-hours."]}}